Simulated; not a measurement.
{"formula": "LaCu9Si4", "space_group": "I4/mcm", "property": "plasma frequency and Fermi velocity", "method": {"name": "r²SCAN", "program": "The DFT code and BoltzTraP2 26.3.1", "known_error": "In our tests on 28 metals, its plasma frequencies missed the measured ones by 13% in the median and were mostly too high, most of all in the magnets Fe and FeSn, at 1.7 and 2.6 times the measured."}, "notes": ["BoltzTraP2 interpolated the bands from 349 irreducible k-points. The sums over the Fermi surface are at 300 K, without spin–orbit coupling. The plasma frequency is Drude's, unscreened. All electrons are taken to have one mean free path λ, which isn't calculated. Correlations that make electrons heavier are left out."], "values": {"plasma_frequency_eV": 2.95, "rms_fermi_velocity_1e5_m_per_s": 4.68, "resistivity_times_mean_free_path_1e-16_ohm_m2": 28.2, "lowest_plasma_frequency_eV": 2.61, "highest_plasma_frequency_eV": 3.1, "resistivity_times_mean_free_path_along_best_axis_1e-16_ohm_m2": 25.5, "resistivity_times_mean_free_path_along_worst_axis_1e-16_ohm_m2": 35.7}, "structure": {"cell": {"a": 8.07, "c": 11.522}, "sites": [["La", "4a", 0, 0, 0.25], ["Cu", "4d", 0, 0.5, 0], ["Cu", "16k", 0.0645, 0.2028, 0], ["Cu", "16l", 0.1235, 0.6235, 0.3181], ["Si", "16l", 0.1751, 0.6751, 0.1165]], "relaxed_in": "r²SCAN", "starting_structure": "a guess, made by putting other elements into another crystal's structure, and relaxing or resizing it with learned potentials"}, "ground_state": {"method": "r²SCAN", "program": "dft", "energy_above_hull_meV_per_atom": 0, "magnetic_order": "none"}, "notes_on_the_results": {"notes": ["The plasma frequency is 3.10 eV in the ab plane and 2.61 along c, with a root mean square of 2.95. On their own k-mesh, these sums have 0.20 states per eV and atom at the Fermi level.", "The resistivity times λ is 25.5 × 10⁻¹⁶ Ω m² in the ab plane and 35.7 along c, with a harmonic mean of 28.2."]}, "run_times": {"this_property": ["r²SCAN single point with band energies, 7 runs (28 atoms, 5×5×5 k-mesh): from 11 s (bands at 27 k-points) to 2.0 min (bands at 320 k-points) on 16 vCPUs, summing to 7.3 min.", "BoltzTraP2, band interpolation and Boltzmann transport, 4 runs (28 atoms, 6 bands): from 2 s (27 irreducible k-points) to 4 s (349 irreducible k-points) on 4 vCPUs, summing to 12 s.", "Together these used 2.0 vCPU-hours."]}}